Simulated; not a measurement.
{"property": "segregation of a dopant, solute or vacancy to a planar fault", "host": "CdSe", "host_structure": "wurtzite", "fault": "I2 stacking fault on (0 0 0 1)", "guest": "Ca on a site of Cd, neutral", "series": ["Guests on sites of Cd at the I2 stacking fault on (0 0 0 1) in wurtzite CdSe"], "definition": "A segregation energy is that of the cell with the guest at a site, less that with it at the reference, 13.7 Å from the fault's middle. A negative one means that the fault binds the guest. The record is for this charge alone, which needn't be the stable one.", "method": "r²SCAN in VASP 6.6.1, with plane waves and PAW, in a fixed periodic cell of 192 sites, in which the faults lie 28 Å apart and the guest 15.1 Å from its images. The learned potential PET-MAD, which knows no charge, relaxed 20 starts, with the guest or its neighbours pushed off each site. r²SCAN relaxed every atom, from each ideal site, shaken and without symmetry. It took the PAW files Se, Cd and Ca_sv, and our own optimiser moved the atoms. Any Bader charges are critic2's, on VASP's grid, and any moments are within the PAW spheres. The plane waves had a cutoff of 350 eV, with Gaussian smearing of 0.01 eV, and energies are taken to zero width. The k-mesh was 2×2×1, shifted off Γ. Each final structure was run with and without spin, unless it had closed shells and a gap of over 0.4 eV, and the lower state kept. HSE06 and PBEsol repeated the main sites as single points on r²SCAN's structures, at 350 and 350 eV. The structures were scaled by 0.992 for PBEsol, which brings the pure host to that functional's own volume. HSE06 began from r²SCAN's spin, at the one k-point (¼, ¼, ¼) and with a coarser grid for the orbitals, and its energies add r²SCAN's change from those to its own mesh and grid. There is no spin–orbit coupling, and no vibration or temperature. Neighbours are listed out to 3.24 Å, or to 1.22 times the nearest one's distance if that is more. The clean fault's and the perfect crystal's values are from smaller cells, with their own meshes and cutoffs.", "known_errors": "No segregation energy has been checked against a measurement. Wider or longer cells moved ten guests' energies by 0.003 eV (3%) on average, and at most by 0.019. A search with about three times the starts, and harder shakes, changed one of 32 cases drawn at random by over 0.01 eV: an interstitial H, by 0.08. None of those guests had a lone pair. Any checks and tests that are quoted were made in another program, our DFT code, on like cells. On 33 cases in semiconductors, the two programs' segregation energies differed on average by 0.005 eV (2%) in r²SCAN and 0.004 (2%) in HSE06, and at most by 0.04 of 1.5 eV.", "segregation_energy_on_the_site_nearest_the_fault's_middle_eV": {"r2SCAN": 0.035, "HSE06": 0.033, "PBEsol": 0.039}, "agreement": "The methods agree on the sign. They span 0.006, or 17% of their mean size.", "lowest_site_near_the_fault": {"height_ang": -3.11, "segregation_energy_eV": {"r2SCAN": 0.016, "HSE06": 0.013, "PBEsol": 0.019}}, "sites": [{"height_ang": 0.44, "segregation_energy_eV": {"r2SCAN": 0.035, "HSE06": 0.033, "PBEsol": 0.039}, "r2SCAN": {"without_the_guest": {"stacking": "cubic", "neighbours_ang": "4 Se at 2.660"}, "neighbours_ang": "3 Se at 2.804, 1 Se at 2.810", "move_off_the_site_ang": 0.01, "bader_charge_e": 1.5, "gap_on_a_mesh_that_misses_the_band_edges_eV": 1.79}}, {"height_ang": -3.11, "segregation_energy_eV": {"r2SCAN": 0.016, "HSE06": 0.013, "PBEsol": 0.019}, "r2SCAN": {"without_the_guest": {"stacking": "cubic", "neighbours_ang": "3 Se at 2.658, 1 Se at 2.663"}, "neighbours_ang": "3 Se at 2.806, 1 Se at 2.823", "move_off_the_site_ang": 0.05, "bader_charge_e": 1.5, "gap_on_a_mesh_that_misses_the_band_edges_eV": 1.78}}, {"height_ang": 3.98, "segregation_energy_eV": {"r2SCAN": 0.022}, "r2SCAN": {"without_the_guest": {"stacking": "hexagonal", "neighbours_ang": "4 Se at 2.662"}, "neighbours_ang": "4 Se at 2.806", "move_off_the_site_ang": 0.03, "bader_charge_e": 1.5, "gap_on_a_mesh_that_misses_the_band_edges_eV": 1.79}}, {"height_ang": 11.07, "segregation_energy_eV": {"r2SCAN": 0.0}, "r2SCAN": {"without_the_guest": {"stacking": "hexagonal", "neighbours_ang": "4 Se at 2.661"}, "neighbours_ang": "3 Se at 2.807, 1 Se at 2.820", "move_off_the_site_ang": 0.05, "bader_charge_e": 1.5, "gap_on_a_mesh_that_misses_the_band_edges_eV": 1.78}}, {"height_ang": -13.74, "role": "the reference", "stands_at_eV": 0.0, "r2SCAN": {"without_the_guest": {"stacking": "hexagonal", "neighbours_ang": "4 Se at 2.661"}, "neighbours_ang": "3 Se at 2.806, 1 Se at 2.820", "move_off_the_site_ang": 0.05, "bader_charge_e": 1.5, "gap_on_a_mesh_that_misses_the_band_edges_eV": 1.78}}], "change_in_the_fault's_energy_for_each_percent_of_those_sites_mJ_per_m2": {"about": "It's an estimate for dilute guests spread at random, with no segregation. One part sums the energies on the 3 atomic planes of Cd nearest the fault, and is uncertain by about 0.1, from the reference alone. The other is from the fault's own stress, as each per cent changes the lattice by +0.068%, taken as alike along all axes.", "r2SCAN": 0.8, "its_parts": {"from_the_sites": 0.7, "from_the_lattice": 0.1}}, "relaxation_volume_at_the_reference_from_the_cell's_pressure_r2SCAN_ang3": 11.9, "clean_fault_r2SCAN": {"energy_mJ_per_m2": 1.7, "expansion_along_the_normal_ang": 0.0, "volume_for_each_site_ang3": 29.0}, "perfect_crystal_r2SCAN": {"space_group": "P6_3mc (186)", "unstrained_cell_to_which_the_indices_refer": {"a_ang": 4.347, "b_ang": 4.347, "c_ang": 7.089, "alpha": 90.0, "beta": 90.0, "gamma": 120.0}, "bulk_modulus_at_fixed_shape_and_sites_GPa": 52, "unstrained_gap_on_its_own_denser_mesh_eV": 1.08}, "structures_r2SCAN": {"about": "The atoms are those nearest the guest, in Å from it, with z along the fault's normal.", "cell_ang": [[13.04, -7.529, 0.0], [0.0, 15.057, 0.0], [-2.173, -1.255, 28.355]], "at_a_height_of_0.44_ang": ["Ca 0.000 0.000 0.000", "Se 2.287 -1.321 -0.938", "Se -0.002 2.644 -0.937", "Se -2.288 -1.323 -0.941", "Se -0.001 0.004 2.810", "Cd 0.000 -2.530 3.588", "Cd 4.393 -0.008 -0.011", "Cd -4.393 -0.011 -0.016", "Cd -2.197 1.271 3.587", "Cd 2.202 -3.802 -0.014", "Cd 2.188 3.813 -0.014", "Cd 2.193 1.269 3.592", "Cd -2.207 -3.803 -0.016", "Cd -2.193 3.812 -0.015", "Cd 2.206 -1.273 -3.589", "Cd -0.002 2.549 -3.588", "Cd -2.211 -1.276 -3.592"], "at_the_reference": ["Ca 0.000 0.000 0.000", "Se 2.302 1.333 -0.887", "Se -0.003 -2.663 -0.886", "Se -2.308 1.330 -0.884", "Se -0.005 0.001 2.820", "Se -0.005 0.001 -4.334", "Cd 2.206 1.277 -3.537", "Cd -0.003 -2.552 -3.536", "Cd -2.215 1.277 -3.534", "Cd 4.399 0.012 0.043", "Cd 2.187 -3.819 0.046", "Cd 2.207 3.808 0.045", "Cd -2.215 3.806 0.046", "Cd -2.194 -3.818 0.044", "Cd -4.406 0.012 0.043", "Cd 2.181 1.262 3.632", "Cd -0.006 -2.523 3.630", "Cd -2.191 1.264 3.631"]}, "run_times": ["r²SCAN relaxation of the perfect crystal, in VASP (4 atoms): 225 s on 16 vCPUs (AMD EPYC).", "r²SCAN relaxation of a fault, with single points of it and of the perfect crystal, in VASP (16 atoms): 248 s on 32 vCPUs (AMD EPYC).", "a search of a guest's sites and forms on the learned potential PET-MAD (192 atoms): 100 s on 16 vCPUs (AMD EPYC).", "r²SCAN runs of the wide cell without a guest, in VASP, 2 runs (192 atoms): 1,188 to 6,526 s each on 32 vCPUs (AMD EPYC, Intel Xeon).", "r²SCAN relaxation and single point of a guest at one site, in VASP, 5 runs (192 atoms): 2,553 to 5,611 s each on 32 vCPUs (AMD EPYC, Intel Xeon).", "HSE06 single points on r²SCAN's structures, in VASP, 3 runs (192 atoms): 8,103 to 13,350 s each on 32 vCPUs (AMD EPYC, Intel Xeon).", "PBEsol search for the perfect crystal's volume, in VASP (4 atoms): 29 s on 16 vCPUs (Intel Xeon).", "PBEsol single points on r²SCAN's structures, in VASP, 3 runs (192 atoms): 624 to 827 s each on 32 vCPUs (AMD EPYC, Intel Xeon)."]}